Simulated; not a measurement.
{"material": "P6₃/mcm Hf₅Ge₃(10-10) on P6₃/mmc WSe₂(0001)", "family": "metals on semiconductors and insulators", "design": {"substrate": "WSe2", "film": "Hf5Ge3", "fit": 1}, "method": "One abrupt interface between two stoichiometric slabs in vacuum, at 0 K, with the film strained to the substrate. Indices are on the axes of each space group's standard setting. Each crystal was relaxed beforehand in r²SCAN+rVV10 in VASP. The learned potential PET-MAD ranked its faces and endings, and with D3 chose the arrangement, and but for magnetic metals and some other magnets set the film's thinning and inner displacements and each slab's far face, which DFT holds as they are. r²SCAN+rVV10 in our DFT code (PAW, 480 eV, dipole correction) relaxed up to 6 Å on each side of the interface, and the same atoms of each slab alone, for up to three pairs of endings. The values are those of the pair with the highest work of separation less the cost of its two cuts, which is the potential's less what the bare slabs gain in DFT. Band edges are those of the unstrained bulk crystals in HSE06, plus any spin–orbit shift from r²SCAN in VASP, lined up by the atoms' potentials in each slab's middle, and followed to the interface along any field there.", "check_against_measurements": {"summary": "The barriers were compared with published measurements on 249 pairs, whatever face was measured and with a pair's two barriers related by its measured gap, and were 0.45 eV off for electrons and 0.53 for holes (root mean square), with the largest misses on wide gaps. Their differences between two substrates under one metal beat predicting none, though for electrons only narrowly without the gaps of over 5 eV, but those between two metals on one substrate didn't: they were 0.44 eV off against 0.38, though 70% of those measured at 0.2 eV or more had the right sign. The works were compared with those of 62 pairs, mostly from liquid drops on ceramics or glass and then raised by 28% (the median by which the solid metals' calculated surface energies exceed their liquids' measured surface tensions), and were 0.76 J/m² too high on average, most of all on nitrides, SiC and diamond, and their differences were worse than predicting none (1.04 against 0.54 J/m²). The dipole is unchecked. Where two metals' barriers were calculated to differ by 0.65 eV or more, the measured difference was typically a third of that, so a ranking of metals is the calculation's, and may not hold in real contacts. The 25 electron barriers that were calculated at 0.6 eV or less, with 1.5 eV or more for holes, were 0.5 eV too low on average. About a fifth of the library was added after this comparison: most of its magnets, ordered alloys and semimetals, every crystal of over 24 atoms, and those with Pr, Nd or a noble gas. Eleven electron barriers with those metals, seven of them Cr's, were then 0.77 eV off, or 0.43 without Cr on BN, which was 2.2 eV too low. Three more were stopped unfinished.", "properties": {"electron barrier": {"bar": "missed, with an error in a change of substrate of 0.63 eV, against a bar of 0.40 and 1.31 for predicting no change", "least_change_taken_as_resolved": "0.65 eV"}, "hole barrier": {"bar": "missed, with an error in a change of substrate of 0.80 eV, against a bar of 0.40 and 1.71 for predicting no change", "least_change_taken_as_resolved": "0.8 eV"}}, "failed": {"a barrier's change between two metals on one substrate": "an error of 0.44 eV, against a bar of 0.40 and 0.38 for predicting no change", "work of separation": "an error in a change of 1.04 J/m², against a bar of 0.45 and 0.54 for predicting no change"}}, "known_limit": "Against measurements of liquid metals on crystals with a gap, this method's works of separation did worse than predicting no change. They are those of ideal, clean faces, and can be many times the measured ones, above all on diamond, SiC and nitrides.", "warnings": ["Nothing tests how far the two crystals would react in time, or whether this interface could be grown. Other faces, endings or oxygen contents can give very different values."], "substrate": {"formula": "WSe2", "space_group": "P6_3/mmc", "lattice_lengths_A": [3.299, 3.299, 13.083], "face": "(0001)", "cells_in_the_ending": 1, "outer_planes_before_relaxing": "Se, W at 1.7 Å", "on_the_relaxed_bare_face": "each element's outermost atom lies at a depth of 0.0 Å for Se and 1.7 Å for W", "hse06_gap_eV": 1.42, "r2scan_rvv10_gap_without_spin_orbit_coupling_eV": 1.12, "spin_orbit_coupling_included": true, "bare_ionisation_energy_eV": 5.12, "bare_electron_affinity_eV": 3.7}, "film": {"formula": "Hf5Ge3", "space_group": "P6_3/mcm", "lattice_lengths_A": [7.929, 7.929, 5.502], "face": "(10-10)", "cells_in_the_ending": 1, "outer_planes_before_relaxing": "Hf₂, Hf₂ at 0.6 Å, Ge₂ at 0.9 Å, Ge₂ at 2.5 Å", "on_the_relaxed_bare_face": "each element's outermost atom lies at a depth of 0.0 Å for Hf and 0.3 Å for Ge", "note": "The lattice lengths are the unstrained crystal's, and the bare levels the strained film's.", "bare_work_function_eV": 3.73}, "fit": "2 cells of Hf₅Ge₃(10-10) on 10 of WSe₂(0001), with [0001] along [1-100], in 94.3 Å² and 184 atoms; the film is strained by +4.0% and +3.9% in the plane and −2.5% along its normal", "values": {"electron_barrier_eV": 0.49, "hole_barrier_eV": 0.92, "work_of_separation_J_per_m2": 1.29, "shortest_distance_across_A": 2.68, "interface_dipole_eV": -0.46}, "standard_errors": {}, "definitions": {"electron_barrier_eV": "The substrate's conduction edge less the Fermi level.", "hole_barrier_eV": "The Fermi level less the substrate's valence edge.", "work_of_separation_J_per_m2": "The energy to part the interface into two relaxed slabs, with the film still strained.", "shortest_distance_across_A": "The shortest distance between an atom of the substrate and one of the film.", "interface_dipole_eV": "How far joining raises the film's levels against the substrate's, from where a common vacuum level puts them."}, "search": ["the learned potential PET-MAD, with D3's dispersion, relaxed 30 placings of 3 pairs of endings, and has a work of separation of 1.69 J/m² for this one", "WSe₂ ends, before relaxing and in one cell of its face, in Se, W at 1.7 Å", "Hf₅Ge₃ ends, before relaxing and in one cell of its face, in Hf₂, Hf₂ at 0.6 Å, Ge₂ at 0.9 Å, Ge₂ at 2.5 Å"], "other_endings": ["in the same DFT with Hf₅Ge₃ ending in Hf₂Ge₂, Hf₂ at 1.7 Å, Hf₂ at 2.3 Å, Ge₂ at 2.7 Å, which ranks 0.60 J/m² behind: electron barrier 0.42 eV, hole barrier 0.99 eV, dipole −0.28 eV and work of separation 0.68 J/m², with a bare work function of 3.85 eV for Hf₅Ge₃ and Hf–Se nearest across (its joined cell's furthest atom, of Hf, moved 0.16 Å)", "in the same DFT with Hf₅Ge₃ ending in Ge₂, Hf₂ at 0.4 Å, Hf₂ at 0.9 Å, Hf₂Ge₂ at 2.7 Å, which ranks 0.79 J/m² behind: electron barrier 0.63 eV, hole barrier 0.79 eV, dipole +0.22 eV and work of separation 0.54 J/m², with a bare work function of 4.55 eV for Hf₅Ge₃ and Hf–Se nearest across (its joined cell's furthest atom, of Hf, moved 0.16 Å)"], "bonding": "shortest distance across 2.68 Å (Hf–Se, the film's atom first); contacts within 1.17 times their covalent radii and 0.7 Å of both atoms' shortest: Hf–Se 19.1 per nm² at 2.68–3.27 Å", "structure": {"cell_A": [[0.0, 5.715, 0.0], [-16.497, 0.0, 0.0], [0.0, 0.0, 50.4]], "symbols": "Se W Se Se W Se Se W Se Se W Se Se W Se Se W Se Se W Se Se W Se Se W Se Se W Se Se W Se Se W Se Se W Se Se W Se Se W Se Se W Se Se W Se Se W Se Se W Se Se W Se Se W Se Se W Se Se W Se Se W Se Se W Se Se W Se Se W Se Se W Se Se W Se Se W Se Se W Se Se W Se Se W Se Se W Se Se W Se Se W Se Se W Se Se W Se Se W Se Se W Se Hf Hf Ge Ge Hf Hf Hf Hf Ge Ge Ge Ge Hf Hf Hf Hf Hf Hf Ge Ge Hf Hf Hf Hf Ge Ge Ge Ge Hf Hf Hf Hf Hf Hf Ge Ge Hf Hf Hf Hf Ge Ge Ge Ge Hf Hf Hf Hf Hf Hf Ge Ge Hf Hf Hf Hf Ge Ge Ge Ge Hf Hf Hf Hf", "substrate_atoms": 120, "positions_from_the_learned_potential_A": [[-11.54, 0.95, 6.72], [-13.19, 1.9, 8.38], [-11.54, 0.95, 10.04], [-13.2, 1.9, 13.36], [-11.55, 0.95, 15.03], [-13.2, 1.9, 16.69], [-11.55, 0.95, 19.9], [-13.2, 1.9, 21.57], [-11.55, 0.95, 23.23], [-13.25, 1.91, 26.48], [-11.62, 0.96, 28.14], [-13.22, 1.96, 29.88], [-13.19, 3.8, 6.72], [-14.84, 4.76, 8.38], [-13.19, 3.8, 10.04], [-14.85, 4.76, 13.36], [-13.2, 3.81, 15.03], [-14.85, 4.76, 16.69], [-13.2, 3.81, 19.9], [-14.85, 4.76, 21.57], [-13.2, 3.81, 23.23], [-14.92, 4.75, 26.51], [-13.25, 3.81, 28.15], [-14.85, 4.76, 29.85], [-8.24, 0.95, 6.72], [-9.89, 1.9, 8.38], [-8.24, 0.95, 10.04], [-9.9, 1.9, 13.36], [-8.25, 0.95, 15.03], [-9.9, 1.9, 16.69], [-8.25, 0.95, 19.9], [-9.9, 1.9, 21.57], [-8.25, 0.95, 23.23], [-9.93, 1.9, 26.49], [-8.26, 0.96, 28.15], [-9.97, 1.91, 29.8], [-9.89, 3.8, 6.72], [-11.54, 4.76, 8.38], [-9.89, 3.8, 10.04], [-11.55, 4.76, 13.36], [-9.9, 3.81, 15.03], [-11.55, 4.76, 16.69], [-9.9, 3.81, 19.9], [-11.55, 4.76, 21.57], [-9.9, 3.81, 23.23], [-11.57, 4.76, 26.49], [-9.89, 3.82, 28.14], [-11.54, 4.77, 29.8], [-4.94, 0.95, 6.72], [-6.59, 1.9, 8.38], [-4.95, 0.95, 10.04], [-6.6, 1.9, 13.36], [-4.95, 0.95, 15.03], [-6.6, 1.9, 16.69], [-4.95, 0.95, 19.9], [-6.6, 1.9, 21.57], [-4.95, 0.95, 23.23], [-6.59, 1.9, 26.51], [-4.99, 0.92, 28.22], [-6.65, 1.91, 29.85], [-6.59, 3.8, 6.72], [-8.24, 4.76, 8.38], [-6.59, 3.8, 10.04], [-8.25, 4.76, 13.36], [-6.6, 3.81, 15.03], [-8.25, 4.76, 16.69], [-6.6, 3.81, 19.9], [-8.25, 4.76, 21.57], [-6.6, 3.81, 23.23], [-8.25, 4.77, 26.48], [-6.64, 3.8, 28.18], [-8.29, 4.82, 29.87], [-1.64, 0.95, 6.72], [-3.3, 1.9, 8.38], [-1.65, 0.95, 10.04], [-3.3, 1.9, 13.36], [-1.65, 0.95, 15.03], [-3.3, 1.9, 16.69], [-1.65, 0.95, 19.9], [-3.3, 1.9, 21.57], [-1.65, 0.95, 23.23], [-3.31, 1.87, 26.6], [-1.65, 0.92, 28.25], [-3.35, 1.83, 29.93], [-3.29, 3.8, 6.72], [-4.95, 4.76, 8.38], [-3.3, 3.8, 10.04], [-4.95, 4.76, 13.36], [-3.3, 3.81, 15.03], [-4.95, 4.76, 16.69], [-3.3, 3.81, 19.9], [-4.95, 4.76, 21.57], [-3.3, 3.81, 23.23], [-4.96, 4.74, 26.55], [-3.36, 3.78, 28.25], [-5.08, 4.74, 29.94], [-14.84, 0.95, 6.72], [-16.49, 1.9, 8.38], [-14.84, 0.95, 10.04], [-0.0, 1.9, 13.36], [-14.85, 0.95, 15.03], [-0.0, 1.9, 16.69], [-14.85, 0.95, 19.9], [-0.0, 1.9, 21.57], [-14.85, 0.95, 23.23], [-0.05, 1.88, 26.55], [-14.86, 0.94, 28.18], [-16.43, 1.88, 29.93], [-16.49, 3.8, 6.72], [-1.65, 4.76, 8.38], [-16.49, 3.8, 10.04], [-1.65, 4.76, 13.36], [-0.0, 3.81, 15.03], [-1.65, 4.76, 16.69], [-0.0, 3.81, 19.9], [-1.65, 4.76, 21.57], [-0.0, 3.81, 23.23], [-1.7, 4.73, 26.59], [-0.02, 3.78, 28.22], [-1.66, 4.69, 29.93], [-8.22, 3.4, 43.58], [-13.29, 0.55, 43.58], [-13.76, 3.4, 43.68], [-7.74, 0.54, 43.68], [-11.76, 3.39, 41.92], [-9.74, 0.54, 41.92], [-14.87, 4.82, 41.37], [-14.87, 1.97, 41.37], [-12.36, 0.54, 41.06], [-9.14, 3.4, 41.06], [-13.26, 3.4, 39.54], [-8.24, 0.53, 39.54], [-10.75, 4.82, 39.2], [-10.75, 1.97, 39.21], [-13.87, 0.55, 38.59], [-7.63, 3.39, 38.59], [-12.7, 3.41, 36.93], [-8.79, 0.52, 36.94], [-9.82, 3.38, 36.93], [-11.68, 0.55, 36.93], [-7.64, 3.38, 35.29], [-13.86, 0.53, 35.29], [-10.76, 4.78, 34.66], [-10.74, 1.92, 34.65], [-8.19, 0.48, 34.35], [-13.31, 3.35, 34.35], [-9.09, 3.33, 32.83], [-12.4, 0.47, 32.83], [-6.63, 4.82, 32.37], [-6.63, 1.96, 32.55], [-9.68, 0.44, 32.05], [-11.82, 3.3, 32.05], [-16.47, 3.4, 43.58], [-5.04, 0.55, 43.58], [-5.52, 3.4, 43.68], [-15.99, 0.54, 43.68], [-3.51, 3.39, 41.92], [-1.49, 0.54, 41.92], [-6.63, 4.82, 41.37], [-6.63, 1.97, 41.37], [-4.11, 0.54, 41.06], [-0.89, 3.4, 41.06], [-5.01, 3.4, 39.54], [-16.49, 0.53, 39.54], [-2.5, 4.82, 39.2], [-2.5, 1.97, 39.21], [-5.62, 0.55, 38.59], [-15.88, 3.39, 38.59], [-4.45, 3.41, 36.93], [-0.54, 0.52, 36.94], [-1.57, 3.38, 36.93], [-3.43, 0.55, 36.93], [-15.89, 3.41, 35.3], [-5.61, 0.56, 35.3], [-2.49, 4.88, 34.65], [-2.51, 2.02, 34.64], [-16.46, 0.59, 34.32], [-5.04, 3.46, 34.32], [-0.83, 3.46, 32.85], [-4.17, 0.6, 32.85], [-14.87, 4.81, 32.54], [-14.87, 1.96, 32.37], [-1.47, 0.68, 31.96], [-3.54, 3.54, 31.96]], "relaxed_positions_A": [[-11.54, 0.95, 6.72], [-13.19, 1.9, 8.38], [-11.54, 0.95, 10.04], [-13.2, 1.9, 13.36], [-11.55, 0.95, 15.03], [-13.2, 1.9, 16.69], [-11.55, 0.95, 19.9], [-13.2, 1.9, 21.57], [-11.55, 0.95, 23.23], [-13.24, 1.91, 26.46], [-11.6, 0.94, 28.12], [-13.22, 1.98, 29.84], [-13.19, 3.8, 6.72], [-14.84, 4.76, 8.38], [-13.19, 3.8, 10.04], [-14.85, 4.76, 13.36], [-13.2, 3.81, 15.03], [-14.85, 4.76, 16.69], [-13.2, 3.81, 19.9], [-14.85, 4.76, 21.57], [-13.2, 3.81, 23.23], [-14.92, 4.74, 26.4], [-13.3, 3.86, 28.1], [-14.83, 4.76, 29.9], [-8.24, 0.95, 6.72], [-9.89, 1.9, 8.38], [-8.24, 0.95, 10.04], [-9.9, 1.9, 13.36], [-8.25, 0.95, 15.03], [-9.9, 1.9, 16.69], [-8.25, 0.95, 19.9], [-9.9, 1.9, 21.57], [-8.25, 0.95, 23.23], [-9.93, 1.89, 26.46], [-8.19, 1.0, 28.1], [-9.95, 1.89, 29.8], [-9.89, 3.8, 6.72], [-11.54, 4.76, 8.38], [-9.89, 3.8, 10.04], [-11.55, 4.76, 13.36], [-9.9, 3.81, 15.03], [-11.55, 4.76, 16.69], [-9.9, 3.81, 19.9], [-11.55, 4.76, 21.57], [-9.9, 3.81, 23.23], [-11.56, 4.75, 26.46], [-9.89, 3.8, 28.12], [-11.54, 4.75, 29.8], [-4.94, 0.95, 6.72], [-6.59, 1.9, 8.38], [-4.95, 0.95, 10.04], [-6.6, 1.9, 13.36], [-4.95, 0.95, 15.03], [-6.6, 1.9, 16.69], [-4.95, 0.95, 19.9], [-6.6, 1.9, 21.57], [-4.95, 0.95, 23.23], [-6.58, 1.88, 26.4], [-5.04, 0.99, 28.19], [-6.66, 1.9, 29.9], [-6.59, 3.8, 6.72], [-8.24, 4.76, 8.38], [-6.59, 3.8, 10.04], [-8.25, 4.76, 13.36], [-6.6, 3.81, 15.03], [-8.25, 4.76, 16.69], [-6.6, 3.81, 19.9], [-8.25, 4.76, 21.57], [-6.6, 3.81, 23.23], [-8.26, 4.77, 26.46], [-6.65, 3.71, 28.12], [-8.28, 4.83, 29.84], [-1.64, 0.95, 6.72], [-3.3, 1.9, 8.38], [-1.65, 0.95, 10.04], [-3.3, 1.9, 13.36], [-1.65, 0.95, 15.03], [-3.3, 1.9, 16.69], [-1.65, 0.95, 19.9], [-3.3, 1.9, 21.57], [-1.65, 0.95, 23.23], [-3.3, 1.88, 26.57], [-1.66, 0.91, 28.24], [-3.35, 1.83, 29.93], [-3.29, 3.8, 6.72], [-4.95, 4.76, 8.38], [-3.3, 3.8, 10.04], [-4.95, 4.76, 13.36], [-3.3, 3.81, 15.03], [-4.95, 4.76, 16.69], [-3.3, 3.81, 19.9], [-4.95, 4.76, 21.57], [-3.3, 3.81, 23.23], [-4.96, 4.74, 26.55], [-3.33, 3.77, 28.24], [-5.11, 4.73, 29.89], [-14.84, 0.95, 6.72], [-16.49, 1.9, 8.38], [-14.84, 0.95, 10.04], [0.0, 1.9, 13.36], [-14.85, 0.95, 15.03], [0.0, 1.9, 16.69], [-14.85, 0.95, 19.9], [0.0, 1.9, 21.57], [-14.85, 0.95, 23.23], [-0.04, 1.89, 26.55], [-14.84, 0.85, 28.12], [-16.38, 1.87, 29.89], [-16.49, 3.8, 6.72], [-1.65, 4.76, 8.38], [-16.49, 3.8, 10.04], [-1.65, 4.76, 13.36], [0.0, 3.81, 15.03], [-1.65, 4.76, 16.69], [0.0, 3.81, 19.9], [-1.65, 4.76, 21.57], [0.0, 3.81, 23.23], [-1.7, 4.74, 26.57], [0.04, 3.85, 28.19], [-1.65, 4.69, 29.93], [-8.22, 3.41, 43.64], [-13.29, 0.56, 43.63], [-13.77, 3.41, 43.73], [-7.74, 0.55, 43.74], [-11.76, 3.4, 41.98], [-9.74, 0.55, 41.97], [-14.87, 4.84, 41.43], [-14.87, 1.98, 41.42], [-12.36, 0.55, 41.12], [-9.14, 3.41, 41.11], [-13.26, 3.41, 39.6], [-8.24, 0.55, 39.6], [-10.75, 4.84, 39.25], [-10.75, 1.98, 39.26], [-13.87, 0.56, 38.64], [-7.63, 3.4, 38.65], [-12.7, 3.42, 36.99], [-8.79, 0.53, 36.99], [-9.82, 3.39, 36.99], [-11.68, 0.57, 36.99], [-7.64, 3.39, 35.32], [-13.86, 0.54, 35.32], [-10.77, 4.8, 34.72], [-10.72, 1.94, 34.71], [-8.2, 0.48, 34.4], [-13.3, 3.35, 34.4], [-9.12, 3.36, 32.86], [-12.38, 0.51, 32.86], [-6.62, 4.83, 32.36], [-6.63, 1.96, 32.61], [-9.68, 0.45, 32.08], [-11.82, 3.31, 32.08], [-16.47, 3.41, 43.64], [-5.04, 0.56, 43.63], [-5.52, 3.41, 43.73], [-15.99, 0.55, 43.74], [-3.51, 3.4, 41.98], [-1.49, 0.55, 41.97], [-6.63, 4.84, 41.43], [-6.63, 1.98, 41.42], [-4.12, 0.55, 41.12], [-0.89, 3.41, 41.11], [-5.01, 3.41, 39.6], [-16.49, 0.55, 39.6], [-2.5, 4.84, 39.25], [-2.5, 1.98, 39.26], [-5.62, 0.56, 38.64], [-15.88, 3.4, 38.65], [-4.45, 3.42, 36.99], [-0.54, 0.53, 36.99], [-1.57, 3.39, 36.99], [-3.43, 0.57, 36.99], [-15.89, 3.43, 35.33], [-5.61, 0.58, 35.33], [-2.47, 4.87, 34.69], [-2.53, 2.01, 34.68], [-16.48, 0.62, 34.37], [-5.02, 3.48, 34.37], [-0.84, 3.45, 32.87], [-4.16, 0.59, 32.87], [-14.87, 4.82, 32.61], [-14.87, 1.97, 32.37], [-1.46, 0.7, 31.97], [-3.53, 3.56, 31.97]], "largest_force_eV_per_A": 0.068}, "run_times": ["structure search with the learned potential PET-MAD and D3 (184 atoms): 257 s on 16 vCPUs (AMD EPYC).", "r²SCAN+rVV10 potentials and edges of a bulk crystal in our DFT code (6 atoms): 6 s on 16 vCPUs (AMD EPYC).", "HSE06 band edges of a bulk crystal in our DFT code (6 atoms): 15 s on 16 vCPUs (AMD EPYC).", "r²SCAN+rVV10 relaxation of a slab in our DFT code, 7 runs (64 to 184 atoms): 207 to 2,056 s each on 16 vCPUs (AMD EPYC, Intel Xeon).", "r²SCAN+rVV10 single point of a slab in our DFT code, 3 runs (184 atoms): 307 to 425 s each on 60 vCPUs (AMD EPYC, Intel Xeon).", "r²SCAN+rVV10 single point of a slab in our DFT code, 4 runs (64 to 120 atoms): 74 to 226 s each on 16 vCPUs (AMD EPYC, Intel Xeon)."]}